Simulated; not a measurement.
{"series": "Thermal ALD from Mo(PhEt)2 and NH3", "what_changes": "the film or its face", "about": "These values are gathered from the members' own records, and the series may have further members that aren't given here. A pair of members is compared in the methods that have both. The methods disagree on it if two put it in opposite orders, each by more than any stated margin, and it's otherwise too close to tell if one is within that margin. Signs are counted likewise. A percentage is null where the mean size is within the margin. Agreement between methods doesn't show that they're right.", "quantities": [{"quantity": "the lowest temperature at which the precursor by itself goes on depositing its metal, or a carbide, nitride, oxide or phosphide of it, in K", "methods_and_checks": ["Our own mean-field simulations of thermal ALD on one face of the film, every 25 °C from 50 to 650 °C, with rate constants from plane-wave DFT: rev-vdW-DF2's structures and vibrations, and each functional's single points. Doses are 10 Pa of the precursor for 2 s and 100 Pa of each co-reactant for 10 s. optB88-vdW is close kin to rev-vdW-DF2, and RPBE has no dispersion, which can give a molecule a false barrier to landing. The model has only the film's own surface and buries free carbon only where a quantity says so, so it can miss the decomposition that ends a real window. It assumes that by-products never return, so that an uphill cycle can run, that a dose of Si or B limits itself, and that just one layer of a compound film can react in a cycle, and mixes freely. It also assumes that H and a co-reactant's own species don't crowd the precursor's, though in DFT's layers they do. Many windows rest on that, so a note gives rev-vdW-DF2's value with shared crowding where it differs. Each cycle has its own list of steps, whose choice can change a carbon-bearing precursor's growth hundreds of times, and decide whether there is any. A full layer can jam, since a step's products need their whole size in it, which can give a false lack of growth. Growth can be very sensitive to those sizes: making one residue 7% smaller cut one cycle's a hundredfold, and giving fragments that differ only in H their own sizes, in place of one, moved some onsets by over 200 K, in several functionals alike. Growth counts as the film's where it's near its composition, the precursor doesn't go on depositing with its residues, and no one foreign solid stays favoured, with over one atom a nm² of its foreign elements on the face, through all the doses (in unlimited growth, the precursor's) of the last cycle, or of most of the last ones where they swing. One usually is after some dose, so a real film may be impure. Growth doesn't count as self-limited where a longer dose of the precursor, or of a co-reactant with Al or Zn, was found to raise the deposit steeply, to several layers. All four functionals put every checked deposition from a halide, a carbonyl or RuO4 too far uphill, by about half of its enthalpy's mean size, so a lack of growth, or etching, may be false even where they agree. This model missed our pass mark against published processes (70% of each outcome right, and temperatures within 50 K, better than guessing their median and 75% in order). So did an earlier version, whose cases guided its changes. It ran at its own doses, on flat faces, and is fitted to no case, but wasn't built blind to any. Growth counted, self-limited or not, at any temperature that the paper tried, unless one foreign solid stayed favoured. The figures are rev-vdW-DF2's. Its new cases are too few for a pass. Of 6 processes that grew the metal, it grew it in 3, but all of those are just old cases with one more dose. In 6 that grew an oxide or a nitride, it grew no metal, but nothing else either. For 7 precursors, its temperatures of decomposition were a mean 219 K from the published ones (42% of the absolute temperature; +162 K with its sign), or 120 K (23%; +40 K) if their carbon can become graphite, against 85 K for guessing their median. Many of the published ones are only upper bounds, and one is disputed. On the old cases, which are no test of the changes, it grew the metal in 19 of the 24 that did (RPBE in 4, and rev-vdW-DF2 in 2 if every adsorbate crowds every other), and wrongly in 3 of the 11 that didn't. It was off by 78 K (16%; +58 K) in 18 lowest reported temperatures of growth, against 47 K for guessing, and by 267 K (50%; +255 K) in 8 of decomposition, or 126 K (24%; +37 K) with graphite, against 86 K. Temperatures outside 50 to 650 °C count as those ends, and without graphite 9 of the 15 precursors didn't decompose below 650 °C. Most of the processes that grew the metal burn the ligands of Ru, Rh or Ir, and none confirms the model's growth from a chloride, or of a silicide or an aluminide. The model also missed our pass mark on published processes for Co, Cu, Ni, Pt, W and four nitrides, with no silicide or aluminide among them. They were listed beforehand, but the model was then changed after runs on closely related cycles, and a few weren't calculated. In rev-vdW-DF2 it grew the metal in 13 of 15 that did (7 if every adsorbate crowds every other, and 4 in RPBE), though two of those were only a Cu precursor's own decomposition. The count stayed at 13 until more of nitrogen's steps were added, which made it 14, but that came after these results had been seen, so the gain is no test. It grew the metal in just 2 of 12 more that had been set aside as poorer tests. It grew a conducting nitride in 2 of 10 that did, and only from 450 °C. Of 28 that gave an oxide, another nitride or nothing, it wrongly grew the conductor in 11 (4 with that crowding), and nothing in 14. With O₂ or O₃ as the only co-reactant, all 12 processes of Co, Cu, Ni and W really gave oxides, but it gave the metal in 7. It was off by a mean 122 K (23% of the absolute temperature; +89 K with its sign) in 11 lowest reported temperatures of growth, most of all on the nitrides, against 79 K for guessing their median. In 11 temperatures of decomposition, many only bounds and none on Cu or Ni, it was off by 264 K (51%; +264 K), or 135 K (26%; +84 K) with graphite, against 66 K. Those figures count as 650 °C the 2 that didn't grow below that, and the 7 that didn't decompose (1 with graphite)."], "members": [{"member": "Mo(110)", "note": "No temperature can be given in r²SCAN+rVV10 and RPBE. With shared crowding, 873 K. The precursor's carbon has no sink in the model's main runs, so any that stays shuts the face, and limits the growth by assumption. A lack of deposition by the precursor alone, or a window's upper end, is therefore no sign that it's stable. In the other limit, if its carbon can also become graphite with no barrier, which may be too easy, the precursor alone first goes on depositing at 200 °C in rev-vdW-DF2. Only bare C atoms and chains become graphite, so any other fragments can jam the face, and delay that by over 100 K.", "rev-vdW-DF2": 923.0, "optB88-vdW": 898.0}, {"member": "Mo(111)", "note": "No temperature can be given in RPBE. Perhaps lower in rev-vdW-DF2 and r²SCAN+rVV10. As the precursor lands, a ligand already lets go of much of its hold on the metal, so its binding includes that, and its first barriers aren't those of the whole molecule. Whether a search finds such a form is partly chance, and can make similar precursors' binding differ by over 2 eV. The precursor's carbon has no sink in the model's main runs, so any that stays shuts the face, and limits the growth by assumption. A lack of deposition by the precursor alone, or a window's upper end, is therefore no sign that it's stable. In the other limit, if its carbon can also become graphite with no barrier, which may be too easy, the precursor alone first goes on depositing at 50 °C in rev-vdW-DF2. Only bare C atoms and chains become graphite, so any other fragments can jam the face, and delay that by over 100 K."}, {"member": "Mo(321)", "note": "No temperature can be given in rev-vdW-DF2 and r²SCAN+rVV10. Perhaps lower in RPBE. In the model all sites are alike, and each fragment and top has the best place that was found, so on this face every site can act as the step's edge, and the terraces have no paths of their own. As the precursor lands, a ligand already lets go of much of its hold on the metal, so its binding includes that, and its first barriers aren't those of the whole molecule. Whether a search finds such a form is partly chance, and can make similar precursors' binding differ by over 2 eV. The precursor's carbon has no sink in the model's main runs, so any that stays shuts the face, and limits the growth by assumption. A lack of deposition by the precursor alone, or a window's upper end, is therefore no sign that it's stable. Only bare C atoms and chains become graphite, so any other fragments can jam the face, and delay that by over 100 K. Near or below the simulated amounts of C*, DFT's layers rebuild the face or react, so their saturation is unsure, and a real face may go on reacting."}]}, {"quantity": "the lowest temperature at which one dose of the precursor by itself leaves a C atom a nm² in broken ligands, in K", "methods_and_checks": ["Our own mean-field simulations of thermal ALD on one face of the film, every 25 °C from 50 to 650 °C, with rate constants from plane-wave DFT: rev-vdW-DF2's structures and vibrations, and each functional's single points. Doses are 10 Pa of the precursor for 2 s and 100 Pa of each co-reactant for 10 s. optB88-vdW is close kin to rev-vdW-DF2, and RPBE has no dispersion, which can give a molecule a false barrier to landing. The model has only the film's own surface and buries free carbon only where a quantity says so, so it can miss the decomposition that ends a real window. It assumes that by-products never return, so that an uphill cycle can run, that a dose of Si or B limits itself, and that just one layer of a compound film can react in a cycle, and mixes freely. It also assumes that H and a co-reactant's own species don't crowd the precursor's, though in DFT's layers they do. Many windows rest on that, so a note gives rev-vdW-DF2's value with shared crowding where it differs. Each cycle has its own list of steps, whose choice can change a carbon-bearing precursor's growth hundreds of times, and decide whether there is any. A full layer can jam, since a step's products need their whole size in it, which can give a false lack of growth. Growth can be very sensitive to those sizes: making one residue 7% smaller cut one cycle's a hundredfold, and giving fragments that differ only in H their own sizes, in place of one, moved some onsets by over 200 K, in several functionals alike. Growth counts as the film's where it's near its composition, the precursor doesn't go on depositing with its residues, and no one foreign solid stays favoured, with over one atom a nm² of its foreign elements on the face, through all the doses (in unlimited growth, the precursor's) of the last cycle, or of most of the last ones where they swing. One usually is after some dose, so a real film may be impure. Growth doesn't count as self-limited where a longer dose of the precursor, or of a co-reactant with Al or Zn, was found to raise the deposit steeply, to several layers. All four functionals put every checked deposition from a halide, a carbonyl or RuO4 too far uphill, by about half of its enthalpy's mean size, so a lack of growth, or etching, may be false even where they agree. This model missed our pass mark against published processes (70% of each outcome right, and temperatures within 50 K, better than guessing their median and 75% in order). So did an earlier version, whose cases guided its changes. It ran at its own doses, on flat faces, and is fitted to no case, but wasn't built blind to any. Growth counted, self-limited or not, at any temperature that the paper tried, unless one foreign solid stayed favoured. The figures are rev-vdW-DF2's. Its new cases are too few for a pass. Of 6 processes that grew the metal, it grew it in 3, but all of those are just old cases with one more dose. In 6 that grew an oxide or a nitride, it grew no metal, but nothing else either. For 7 precursors, its temperatures of decomposition were a mean 219 K from the published ones (42% of the absolute temperature; +162 K with its sign), or 120 K (23%; +40 K) if their carbon can become graphite, against 85 K for guessing their median. Many of the published ones are only upper bounds, and one is disputed. On the old cases, which are no test of the changes, it grew the metal in 19 of the 24 that did (RPBE in 4, and rev-vdW-DF2 in 2 if every adsorbate crowds every other), and wrongly in 3 of the 11 that didn't. It was off by 78 K (16%; +58 K) in 18 lowest reported temperatures of growth, against 47 K for guessing, and by 267 K (50%; +255 K) in 8 of decomposition, or 126 K (24%; +37 K) with graphite, against 86 K. Temperatures outside 50 to 650 °C count as those ends, and without graphite 9 of the 15 precursors didn't decompose below 650 °C. Most of the processes that grew the metal burn the ligands of Ru, Rh or Ir, and none confirms the model's growth from a chloride, or of a silicide or an aluminide. The model also missed our pass mark on published processes for Co, Cu, Ni, Pt, W and four nitrides, with no silicide or aluminide among them. They were listed beforehand, but the model was then changed after runs on closely related cycles, and a few weren't calculated. In rev-vdW-DF2 it grew the metal in 13 of 15 that did (7 if every adsorbate crowds every other, and 4 in RPBE), though two of those were only a Cu precursor's own decomposition. The count stayed at 13 until more of nitrogen's steps were added, which made it 14, but that came after these results had been seen, so the gain is no test. It grew the metal in just 2 of 12 more that had been set aside as poorer tests. It grew a conducting nitride in 2 of 10 that did, and only from 450 °C. Of 28 that gave an oxide, another nitride or nothing, it wrongly grew the conductor in 11 (4 with that crowding), and nothing in 14. With O₂ or O₃ as the only co-reactant, all 12 processes of Co, Cu, Ni and W really gave oxides, but it gave the metal in 7. It was off by a mean 122 K (23% of the absolute temperature; +89 K with its sign) in 11 lowest reported temperatures of growth, most of all on the nitrides, against 79 K for guessing their median. In 11 temperatures of decomposition, many only bounds and none on Cu or Ni, it was off by 264 K (51%; +264 K), or 135 K (26%; +84 K) with graphite, against 66 K. Those figures count as 650 °C the 2 that didn't grow below that, and the 7 that didn't decompose (1 with graphite)."], "members": [{"member": "Mo(110)", "note": "None up to 923 K in RPBE. Perhaps lower in rev-vdW-DF2, r²SCAN+rVV10 and optB88-vdW. The precursor's carbon has no sink in the model's main runs, so any that stays shuts the face, and limits the growth by assumption. A lack of deposition by the precursor alone, or a window's upper end, is therefore no sign that it's stable. In the other limit, if its carbon can also become graphite with no barrier, which may be too easy, the precursor alone first goes on depositing at 200 °C in rev-vdW-DF2. Only bare C atoms and chains become graphite, so any other fragments can jam the face, and delay that by over 100 K."}, {"member": "Mo(111)", "note": "None up to 923 K in RPBE. Perhaps lower in rev-vdW-DF2, r²SCAN+rVV10 and optB88-vdW. As the precursor lands, a ligand already lets go of much of its hold on the metal, so its binding includes that, and its first barriers aren't those of the whole molecule. Whether a search finds such a form is partly chance, and can make similar precursors' binding differ by over 2 eV. The precursor's carbon has no sink in the model's main runs, so any that stays shuts the face, and limits the growth by assumption. A lack of deposition by the precursor alone, or a window's upper end, is therefore no sign that it's stable. In the other limit, if its carbon can also become graphite with no barrier, which may be too easy, the precursor alone first goes on depositing at 50 °C in rev-vdW-DF2. Only bare C atoms and chains become graphite, so any other fragments can jam the face, and delay that by over 100 K."}, {"member": "Mo(321)", "note": "Perhaps lower in RPBE. In the model all sites are alike, and each fragment and top has the best place that was found, so on this face every site can act as the step's edge, and the terraces have no paths of their own. As the precursor lands, a ligand already lets go of much of its hold on the metal, so its binding includes that, and its first barriers aren't those of the whole molecule. Whether a search finds such a form is partly chance, and can make similar precursors' binding differ by over 2 eV. The precursor's carbon has no sink in the model's main runs, so any that stays shuts the face, and limits the growth by assumption. A lack of deposition by the precursor alone, or a window's upper end, is therefore no sign that it's stable. Only bare C atoms and chains become graphite, so any other fragments can jam the face, and delay that by over 100 K. Near or below the simulated amounts of C*, DFT's layers rebuild the face or react, so their saturation is unsure, and a real face may go on reacting."}]}, {"quantity": "the lowest temperature at which the precursor by itself goes on depositing if its carbon can also become graphite with no barrier, in K", "methods_and_checks": ["Our own mean-field simulations of thermal ALD on one face of the film, every 25 °C from 50 to 650 °C, with rate constants from plane-wave DFT: rev-vdW-DF2's structures and vibrations, and each functional's single points. Doses are 10 Pa of the precursor for 2 s and 100 Pa of each co-reactant for 10 s. optB88-vdW is close kin to rev-vdW-DF2, and RPBE has no dispersion, which can give a molecule a false barrier to landing. The model has only the film's own surface and buries free carbon only where a quantity says so, so it can miss the decomposition that ends a real window. It assumes that by-products never return, so that an uphill cycle can run, that a dose of Si or B limits itself, and that just one layer of a compound film can react in a cycle, and mixes freely. It also assumes that H and a co-reactant's own species don't crowd the precursor's, though in DFT's layers they do. Many windows rest on that, so a note gives rev-vdW-DF2's value with shared crowding where it differs. Each cycle has its own list of steps, whose choice can change a carbon-bearing precursor's growth hundreds of times, and decide whether there is any. A full layer can jam, since a step's products need their whole size in it, which can give a false lack of growth. Growth can be very sensitive to those sizes: making one residue 7% smaller cut one cycle's a hundredfold, and giving fragments that differ only in H their own sizes, in place of one, moved some onsets by over 200 K, in several functionals alike. Growth counts as the film's where it's near its composition, the precursor doesn't go on depositing with its residues, and no one foreign solid stays favoured, with over one atom a nm² of its foreign elements on the face, through all the doses (in unlimited growth, the precursor's) of the last cycle, or of most of the last ones where they swing. One usually is after some dose, so a real film may be impure. Growth doesn't count as self-limited where a longer dose of the precursor, or of a co-reactant with Al or Zn, was found to raise the deposit steeply, to several layers. All four functionals put every checked deposition from a halide, a carbonyl or RuO4 too far uphill, by about half of its enthalpy's mean size, so a lack of growth, or etching, may be false even where they agree. This model missed our pass mark against published processes (70% of each outcome right, and temperatures within 50 K, better than guessing their median and 75% in order). So did an earlier version, whose cases guided its changes. It ran at its own doses, on flat faces, and is fitted to no case, but wasn't built blind to any. Growth counted, self-limited or not, at any temperature that the paper tried, unless one foreign solid stayed favoured. The figures are rev-vdW-DF2's. Its new cases are too few for a pass. Of 6 processes that grew the metal, it grew it in 3, but all of those are just old cases with one more dose. In 6 that grew an oxide or a nitride, it grew no metal, but nothing else either. For 7 precursors, its temperatures of decomposition were a mean 219 K from the published ones (42% of the absolute temperature; +162 K with its sign), or 120 K (23%; +40 K) if their carbon can become graphite, against 85 K for guessing their median. Many of the published ones are only upper bounds, and one is disputed. On the old cases, which are no test of the changes, it grew the metal in 19 of the 24 that did (RPBE in 4, and rev-vdW-DF2 in 2 if every adsorbate crowds every other), and wrongly in 3 of the 11 that didn't. It was off by 78 K (16%; +58 K) in 18 lowest reported temperatures of growth, against 47 K for guessing, and by 267 K (50%; +255 K) in 8 of decomposition, or 126 K (24%; +37 K) with graphite, against 86 K. Temperatures outside 50 to 650 °C count as those ends, and without graphite 9 of the 15 precursors didn't decompose below 650 °C. Most of the processes that grew the metal burn the ligands of Ru, Rh or Ir, and none confirms the model's growth from a chloride, or of a silicide or an aluminide. The model also missed our pass mark on published processes for Co, Cu, Ni, Pt, W and four nitrides, with no silicide or aluminide among them. They were listed beforehand, but the model was then changed after runs on closely related cycles, and a few weren't calculated. In rev-vdW-DF2 it grew the metal in 13 of 15 that did (7 if every adsorbate crowds every other, and 4 in RPBE), though two of those were only a Cu precursor's own decomposition. The count stayed at 13 until more of nitrogen's steps were added, which made it 14, but that came after these results had been seen, so the gain is no test. It grew the metal in just 2 of 12 more that had been set aside as poorer tests. It grew a conducting nitride in 2 of 10 that did, and only from 450 °C. Of 28 that gave an oxide, another nitride or nothing, it wrongly grew the conductor in 11 (4 with that crowding), and nothing in 14. With O₂ or O₃ as the only co-reactant, all 12 processes of Co, Cu, Ni and W really gave oxides, but it gave the metal in 7. It was off by a mean 122 K (23% of the absolute temperature; +89 K with its sign) in 11 lowest reported temperatures of growth, most of all on the nitrides, against 79 K for guessing their median. In 11 temperatures of decomposition, many only bounds and none on Cu or Ni, it was off by 264 K (51%; +264 K), or 135 K (26%; +84 K) with graphite, against 66 K. Those figures count as 650 °C the 2 that didn't grow below that, and the 7 that didn't decompose (1 with graphite)."], "members": [{"member": "Mo(110)", "note": "No temperature can be given in RPBE. The precursor's carbon has no sink in the model's main runs, so any that stays shuts the face, and limits the growth by assumption. A lack of deposition by the precursor alone, or a window's upper end, is therefore no sign that it's stable. In the other limit, if its carbon can also become graphite with no barrier, which may be too easy, the precursor alone first goes on depositing at 200 °C in rev-vdW-DF2. Only bare C atoms and chains become graphite, so any other fragments can jam the face, and delay that by over 100 K.", "r²SCAN+rVV10": 523.0}, {"member": "Mo(111)", "note": "No temperature can be given in RPBE. Perhaps lower in rev-vdW-DF2 and r²SCAN+rVV10. As the precursor lands, a ligand already lets go of much of its hold on the metal, so its binding includes that, and its first barriers aren't those of the whole molecule. Whether a search finds such a form is partly chance, and can make similar precursors' binding differ by over 2 eV. The precursor's carbon has no sink in the model's main runs, so any that stays shuts the face, and limits the growth by assumption. A lack of deposition by the precursor alone, or a window's upper end, is therefore no sign that it's stable. In the other limit, if its carbon can also become graphite with no barrier, which may be too easy, the precursor alone first goes on depositing at 50 °C in rev-vdW-DF2. Only bare C atoms and chains become graphite, so any other fragments can jam the face, and delay that by over 100 K."}, {"member": "Mo(321)", "note": "Perhaps lower in RPBE. In the model all sites are alike, and each fragment and top has the best place that was found, so on this face every site can act as the step's edge, and the terraces have no paths of their own. As the precursor lands, a ligand already lets go of much of its hold on the metal, so its binding includes that, and its first barriers aren't those of the whole molecule. Whether a search finds such a form is partly chance, and can make similar precursors' binding differ by over 2 eV. The precursor's carbon has no sink in the model's main runs, so any that stays shuts the face, and limits the growth by assumption. A lack of deposition by the precursor alone, or a window's upper end, is therefore no sign that it's stable. Only bare C atoms and chains become graphite, so any other fragments can jam the face, and delay that by over 100 K. Near or below the simulated amounts of C*, DFT's layers rebuild the face or react, so their saturation is unsure, and a real face may go on reacting."}]}, {"quantity": "the width of the film's window of self-limited growth up to 400 °C, in K (25 for each temperature in it)", "methods_and_checks": ["Our own mean-field simulations of thermal ALD on one face of the film, every 25 °C from 50 to 650 °C, with rate constants from plane-wave DFT: rev-vdW-DF2's structures and vibrations, and each functional's single points. Doses are 10 Pa of the precursor for 2 s and 100 Pa of each co-reactant for 10 s. optB88-vdW is close kin to rev-vdW-DF2, and RPBE has no dispersion, which can give a molecule a false barrier to landing. The model has only the film's own surface and buries free carbon only where a quantity says so, so it can miss the decomposition that ends a real window. It assumes that by-products never return, so that an uphill cycle can run, that a dose of Si or B limits itself, and that just one layer of a compound film can react in a cycle, and mixes freely. It also assumes that H and a co-reactant's own species don't crowd the precursor's, though in DFT's layers they do. Many windows rest on that, so a note gives rev-vdW-DF2's value with shared crowding where it differs. Each cycle has its own list of steps, whose choice can change a carbon-bearing precursor's growth hundreds of times, and decide whether there is any. A full layer can jam, since a step's products need their whole size in it, which can give a false lack of growth. Growth can be very sensitive to those sizes: making one residue 7% smaller cut one cycle's a hundredfold, and giving fragments that differ only in H their own sizes, in place of one, moved some onsets by over 200 K, in several functionals alike. Growth counts as the film's where it's near its composition, the precursor doesn't go on depositing with its residues, and no one foreign solid stays favoured, with over one atom a nm² of its foreign elements on the face, through all the doses (in unlimited growth, the precursor's) of the last cycle, or of most of the last ones where they swing. One usually is after some dose, so a real film may be impure. Growth doesn't count as self-limited where a longer dose of the precursor, or of a co-reactant with Al or Zn, was found to raise the deposit steeply, to several layers. All four functionals put every checked deposition from a halide, a carbonyl or RuO4 too far uphill, by about half of its enthalpy's mean size, so a lack of growth, or etching, may be false even where they agree. This model missed our pass mark against published processes (70% of each outcome right, and temperatures within 50 K, better than guessing their median and 75% in order). So did an earlier version, whose cases guided its changes. It ran at its own doses, on flat faces, and is fitted to no case, but wasn't built blind to any. Growth counted, self-limited or not, at any temperature that the paper tried, unless one foreign solid stayed favoured. The figures are rev-vdW-DF2's. Its new cases are too few for a pass. Of 6 processes that grew the metal, it grew it in 3, but all of those are just old cases with one more dose. In 6 that grew an oxide or a nitride, it grew no metal, but nothing else either. For 7 precursors, its temperatures of decomposition were a mean 219 K from the published ones (42% of the absolute temperature; +162 K with its sign), or 120 K (23%; +40 K) if their carbon can become graphite, against 85 K for guessing their median. Many of the published ones are only upper bounds, and one is disputed. On the old cases, which are no test of the changes, it grew the metal in 19 of the 24 that did (RPBE in 4, and rev-vdW-DF2 in 2 if every adsorbate crowds every other), and wrongly in 3 of the 11 that didn't. It was off by 78 K (16%; +58 K) in 18 lowest reported temperatures of growth, against 47 K for guessing, and by 267 K (50%; +255 K) in 8 of decomposition, or 126 K (24%; +37 K) with graphite, against 86 K. Temperatures outside 50 to 650 °C count as those ends, and without graphite 9 of the 15 precursors didn't decompose below 650 °C. Most of the processes that grew the metal burn the ligands of Ru, Rh or Ir, and none confirms the model's growth from a chloride, or of a silicide or an aluminide. The model also missed our pass mark on published processes for Co, Cu, Ni, Pt, W and four nitrides, with no silicide or aluminide among them. They were listed beforehand, but the model was then changed after runs on closely related cycles, and a few weren't calculated. In rev-vdW-DF2 it grew the metal in 13 of 15 that did (7 if every adsorbate crowds every other, and 4 in RPBE), though two of those were only a Cu precursor's own decomposition. The count stayed at 13 until more of nitrogen's steps were added, which made it 14, but that came after these results had been seen, so the gain is no test. It grew the metal in just 2 of 12 more that had been set aside as poorer tests. It grew a conducting nitride in 2 of 10 that did, and only from 450 °C. Of 28 that gave an oxide, another nitride or nothing, it wrongly grew the conductor in 11 (4 with that crowding), and nothing in 14. With O₂ or O₃ as the only co-reactant, all 12 processes of Co, Cu, Ni and W really gave oxides, but it gave the metal in 7. It was off by a mean 122 K (23% of the absolute temperature; +89 K with its sign) in 11 lowest reported temperatures of growth, most of all on the nitrides, against 79 K for guessing their median. In 11 temperatures of decomposition, many only bounds and none on Cu or Ni, it was off by 264 K (51%; +264 K), or 135 K (26%; +84 K) with graphite, against 66 K. Those figures count as 650 °C the 2 that didn't grow below that, and the 7 that didn't decompose (1 with graphite)."], "members": [{"member": "Mo(110)", "note": "The precursor's carbon has no sink in the model's main runs, so any that stays shuts the face, and limits the growth by assumption. A lack of deposition by the precursor alone, or a window's upper end, is therefore no sign that it's stable. In the other limit, if its carbon can also become graphite with no barrier, which may be too easy, the precursor alone first goes on depositing at 200 °C in rev-vdW-DF2. Only bare C atoms and chains become graphite, so any other fragments can jam the face, and delay that by over 100 K.", "rev-vdW-DF2": 0.0, "r²SCAN+rVV10": 0.0, "optB88-vdW": 0.0, "RPBE": 0.0}, {"member": "Mo(111)", "note": "As the precursor lands, a ligand already lets go of much of its hold on the metal, so its binding includes that, and its first barriers aren't those of the whole molecule. Whether a search finds such a form is partly chance, and can make similar precursors' binding differ by over 2 eV. The precursor's carbon has no sink in the model's main runs, so any that stays shuts the face, and limits the growth by assumption. A lack of deposition by the precursor alone, or a window's upper end, is therefore no sign that it's stable. In the other limit, if its carbon can also become graphite with no barrier, which may be too easy, the precursor alone first goes on depositing at 50 °C in rev-vdW-DF2. Only bare C atoms and chains become graphite, so any other fragments can jam the face, and delay that by over 100 K. Growth counts as self-limited at 400 to 450 °C in rev-vdW-DF2; 100, 150 and 425 to 475 °C in r²SCAN+rVV10, though it's unlimited at a lower temperature. Only thresholds tell the two apart, so it may still rise in step with the dose. At 350 °C in optB88-vdW, where no growth is given, Mo starts to deposit within 200 more cycles, though perhaps not as the pure film. A functional was run so long at one temperature at most, so growth may start late at others too. Near or below the simulated amounts of N*, DFT's layers rebuild the face or react, so their saturation is unsure, and a real face may go on reacting.", "rev-vdW-DF2": 0.0, "r²SCAN+rVV10": 0.0, "optB88-vdW": 0.0, "RPBE": 0.0}, {"member": "Mo(321)", "note": "In the model all sites are alike, and each fragment and top has the best place that was found, so on this face every site can act as the step's edge, and the terraces have no paths of their own. As the precursor lands, a ligand already lets go of much of its hold on the metal, so its binding includes that, and its first barriers aren't those of the whole molecule. Whether a search finds such a form is partly chance, and can make similar precursors' binding differ by over 2 eV. The precursor's carbon has no sink in the model's main runs, so any that stays shuts the face, and limits the growth by assumption. A lack of deposition by the precursor alone, or a window's upper end, is therefore no sign that it's stable. Only bare C atoms and chains become graphite, so any other fragments can jam the face, and delay that by over 100 K. Growth counts as self-limited at 525 °C in RPBE, though it's unlimited at a lower temperature. Only thresholds tell the two apart, so it may still rise in step with the dose. Near or below the simulated amounts of C* and N*, DFT's layers rebuild the face or react, so their saturation is unsure, and a real face may go on reacting.", "rev-vdW-DF2": 0.0, "r²SCAN+rVV10": 0.0, "optB88-vdW": 0.0, "RPBE": 0.0}], "agreement": {"margin": 25.0, "all methods but RPBE": {"on_each_member's_sign": {"agree": 0, "disagree": 0, "too_close_to_tell": 3}, "on_each_pair's_order": {"agree": 0, "disagree": 0, "too_close_to_tell": 3}}, "all methods": {"on_each_member's_sign": {"agree": 0, "disagree": 0, "too_close_to_tell": 3}, "on_each_pair's_order": {"agree": 0, "disagree": 0, "too_close_to_tell": 3}}, "r²SCAN+rVV10 against rev-vdW-DF2": {"on_each_member's_sign": {"agree": 0, "disagree": 0, "too_close_to_tell": 3}, "on_each_pair's_order": {"agree": 0, "disagree": 0, "too_close_to_tell": 3}, "mean_difference": 0.0, "mean_absolute_difference_as_percent_of_the_mean_size": null, "mean_absolute_difference_in_changes_between_members_as_percent_of_their_mean_size": null}, "optB88-vdW against rev-vdW-DF2": {"on_each_member's_sign": {"agree": 0, "disagree": 0, "too_close_to_tell": 3}, "on_each_pair's_order": {"agree": 0, "disagree": 0, "too_close_to_tell": 3}, "mean_difference": 0.0, "mean_absolute_difference_as_percent_of_the_mean_size": null, "mean_absolute_difference_in_changes_between_members_as_percent_of_their_mean_size": null}, "RPBE against rev-vdW-DF2": {"on_each_member's_sign": {"agree": 0, "disagree": 0, "too_close_to_tell": 3}, "on_each_pair's_order": {"agree": 0, "disagree": 0, "too_close_to_tell": 3}, "mean_difference": 0.0, "mean_absolute_difference_as_percent_of_the_mean_size": null, "mean_absolute_difference_in_changes_between_members_as_percent_of_their_mean_size": null}}}]}